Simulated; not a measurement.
{"series": "Adsorption of H2O on bixbyite In₂O₃(111)", "what_changes": "how the surface is ended", "about": "These values are gathered from the members' own records, and the series may have further members that aren't given here. A pair of members is compared in the methods that have both. The methods disagree on it if two put it in opposite orders, each by more than any stated margin, and it's otherwise too close to tell if one is within that margin. Signs are counted likewise. A percentage is null where the mean size is within the margin. Agreement between methods doesn't show that they're right.", "quantities": [{"quantity": "adsorption energy, in eV", "methods_and_checks": ["Plane-wave PAW DFT, with one adsorbate in a periodic slab's cell. A learned potential proposed the poses, r²SCAN+rVV10 relaxed the best, and the other functionals took its lowest structure, which they relaxed again on metals and left as it was elsewhere, so another form may be lower in them. Each value is for the lowest structure found in which the adsorbate stays whole, counted from the clean slab and the free adsorbate, and is negative for binding. A member that reacted in every start, or in effect in its lowest structure, is missing. Reactions weren't searched for and no barrier was calculated, so a member with no remark on a lower product may be only metastable too. Members can also differ in their cell, as each one's coverage shows, and unlike surfaces in their slab's thickness and in how fully they're ended."], "members": [{"member": "bare bixbyite In₂O₃(111)", "note": "0.6 per nm²; O bonded to the surface's In at 2.35 Å, hydrogen-bonded", "r²SCAN+rVV10": -1.0, "rev-vdW-DF2": -0.83, "RPBE-D3": -0.68, "HSE06-D3": -0.92, "ωB97M-V": -0.95}, {"member": "fluorinated bixbyite In₂O₃(111), with 3.4 bridging F per nm²", "note": "0.6 per nm²; O bonded to the surface's In at 2.25 Å, hydrogen-bonded; its class is unchecked against measurements", "r²SCAN+rVV10": -1.23, "rev-vdW-DF2": -1.05, "RPBE-D3": -0.88, "HSE06-D3": -1.15, "ωB97M-V": -1.16}, {"member": "fluorinated bixbyite In₂O₃(111), with 10.1 F per nm²", "note": "0.6 per nm²; O bonded to the surface's In at 2.18 Å, hydrogen-bonded, with 1 In–O bond of the slab opened; its class is unchecked against measurements", "r²SCAN+rVV10": -1.42, "rev-vdW-DF2": -1.21, "RPBE-D3": -1.05, "HSE06-D3": -1.33, "ωB97M-V": -1.41}, {"member": "hydroxylated bixbyite In₂O₃(111), with 3.4 bridging OH per nm²", "note": "0.6 per nm²; O bonded to the surface's In at 2.26 Å, hydrogen-bonded; its class is unchecked against measurements", "r²SCAN+rVV10": -1.15, "rev-vdW-DF2": -0.98, "RPBE-D3": -0.84, "HSE06-D3": -1.07, "ωB97M-V": -1.07}], "agreement": {"margin": 0.05, "all methods": {"on_each_member's_sign": {"agree": 4, "disagree": 0}, "on_each_pair's_order": {"agree": 5, "disagree": 0, "too_close_to_tell": 1}}, "rev-vdW-DF2 against r²SCAN+rVV10": {"on_each_member's_sign": {"agree": 4, "disagree": 0}, "on_each_pair's_order": {"agree": 6, "disagree": 0}, "mean_difference": 0.182, "mean_absolute_difference_as_percent_of_the_mean_size": 15.2, "mean_absolute_difference_in_changes_between_members_as_percent_of_their_mean_size": 9.7}, "RPBE-D3 against r²SCAN+rVV10": {"on_each_member's_sign": {"agree": 4, "disagree": 0}, "on_each_pair's_order": {"agree": 5, "disagree": 0, "too_close_to_tell": 1}, "mean_difference": 0.337, "mean_absolute_difference_as_percent_of_the_mean_size": 28.1, "mean_absolute_difference_in_changes_between_members_as_percent_of_their_mean_size": 15.7}, "HSE06-D3 against r²SCAN+rVV10": {"on_each_member's_sign": {"agree": 4, "disagree": 0}, "on_each_pair's_order": {"agree": 6, "disagree": 0}, "mean_difference": 0.0825, "mean_absolute_difference_as_percent_of_the_mean_size": 6.9, "mean_absolute_difference_in_changes_between_members_as_percent_of_their_mean_size": 2.2}, "ωB97M-V against r²SCAN+rVV10": {"on_each_member's_sign": {"agree": 4, "disagree": 0}, "on_each_pair's_order": {"agree": 6, "disagree": 0}, "mean_difference": 0.0525, "mean_absolute_difference_as_percent_of_the_mean_size": 4.4, "mean_absolute_difference_in_changes_between_members_as_percent_of_their_mean_size": 17.2}}}]}